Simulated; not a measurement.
{"property": "segregation of a dopant, solute or vacancy to a planar fault", "host": "TiN", "host_structure": "rock-salt", "fault": "coherent twin boundary through the cations on (1 1 1)", "guest": "Si on a site of Ti", "series": ["Guests on sites of Ti at the coherent twin boundary through the cations on (1 1 1) in rock-salt TiN"], "definition": "A segregation energy is that of the cell with the guest at a site, less that with it at the reference, 7.4 Å from the fault's middle. A negative one means that the fault binds the guest. The crystal is mirrored across the boundary.", "method": "r²SCAN, with plane waves and PAW, in a fixed periodic cell of 252 sites, in which the faults lie 17 Å apart and the guest 9.0 Å from its images. The learned potential PET-MAD, which knows no charge, relaxed 12 starts, with the guest or its neighbours pushed off each site. r²SCAN relaxed every atom, from each ideal site and from a form off it, keeping each start's symmetry. The plane waves faded out smoothly about a cutoff of 510 eV, with Gaussian smearing of 0.2 eV, and energies are taken to zero width. It was relaxed on 3×3×1 k-points, and its energy is on 8×8×2. The DFT code's search for lower electronic states ran on each final structure, on the coarser mesh, and included magnetic ones. PBEsol and RPBE repeated the main sites as single points on r²SCAN's structures, at 480 and 480 eV. The structures were scaled by 0.993 for PBEsol and 1.010 for RPBE, which brings the pure host to that functional's own volume. There is no spin–orbit coupling, and no vibration or temperature. Neighbours are listed out to 2.58 Å, or to 1.22 times the nearest one's distance if that is more. The guest was also pushed 0.3 Å and relaxed again, at the twin's own site along the normal and both ways in the plane, and at the farthest site along the normal.", "known_errors": "These segregation energies haven't been checked against measurements. Wider or longer cells, or denser k-meshes, moved the energies of ten substitutional solutes in nonmagnetic elemental metals by 0.005 eV (5%) on average, and at most by 0.02. Larger cells weren't tried in compounds. A search with three times the starts and no symmetry changed one of 13 cases drawn at random, none of them an interstitial, by over 0.01 eV. That was Ni in TiN, by 0.06, which can leave its site in several directions. A metal's expansion is an estimate, corrected by the finer mesh's stress and a guessed stiffness, and can differ by 0.05 Å from its relaxed structure's.", "doubts": ["Some of these results are doubtful; see the notes after them."], "segregation_energy_on_the_site_nearest_the_fault's_middle_eV": {"r2SCAN": 1.716, "PBEsol": 1.823, "RPBE": 1.586}, "agreement": "The methods agree on the sign. They span 0.237, or 14% of their mean size.", "lowest_site_near_the_fault": {"height_ang": -2.48, "segregation_energy_eV": {"r2SCAN": -0.206, "PBEsol": -0.158, "RPBE": -0.162}}, "sites": [{"height_ang": 0.0, "segregation_energy_eV": {"r2SCAN": 1.716, "PBEsol": 1.823, "RPBE": 1.586}, "r2SCAN": {"without_the_guest": {"neighbours_ang": "6 N at 2.159", "bader_charge_e": 1.68}, "neighbours_ang": "4 N at 1.890, 2 Ti at 2.541", "move_off_the_site_ang": 0.6, "bader_charge_e": 2.38, "segregation_on_the_coarser_mesh_eV": 1.627}}, {"height_ang": -2.48, "segregation_energy_eV": {"r2SCAN": -0.206, "PBEsol": -0.158, "RPBE": -0.162}, "r2SCAN": {"without_the_guest": {"neighbours_ang": "3 N at 2.096, 3 N at 2.116", "bader_charge_e": 1.88}, "neighbours_ang": "3 N at 1.918, 3 N at 1.970", "move_off_the_site_ang": 0.0, "bader_charge_e": 3.08, "segregation_on_the_coarser_mesh_eV": -0.239}}, {"height_ang": -4.94, "segregation_energy_eV": {"r2SCAN": 0.031}, "r2SCAN": {"without_the_guest": {"neighbours_ang": "3 N at 2.113, 3 N at 2.126", "bader_charge_e": 1.82}, "neighbours_ang": "3 N at 1.946, 3 N at 1.955", "move_off_the_site_ang": 0.02, "bader_charge_e": 3.06, "segregation_on_the_coarser_mesh_eV": -0.017}}, {"height_ang": -7.37, "role": "the reference", "stands_at_eV": 0.0, "r2SCAN": {"without_the_guest": {"neighbours_ang": "3 N at 2.111, 3 N at 2.120", "bader_charge_e": 1.83}, "neighbours_ang": "6 N at 1.949", "move_off_the_site_ang": 0.02, "bader_charge_e": 3.06}}], "change_in_the_fault's_energy_for_each_percent_of_those_sites_mJ_per_m2": {"about": "It's an estimate for dilute guests spread at random, with no segregation. One part sums the energies on the 3 atomic planes of Ti nearest the fault, and is uncertain by about 1.9, from the reference alone. The other is from the fault's own stress, as each per cent changes the lattice by −0.053%, taken as alike along all axes.", "r2SCAN": 23.5, "its_parts": {"from_the_sites": 26.9, "from_the_lattice": -3.5}}, "relaxation_volume_at_the_reference_from_the_cell's_pressure_r2SCAN_ang3": -3.0, "clean_fault_r2SCAN": {"energy_mJ_per_m2": 437, "expansion_along_the_normal_ang": 0.09, "volume_for_each_site_ang3": 9.53}, "perfect_crystal_r2SCAN": {"space_group": "Fm-3m (225)", "unstrained_cell_to_which_the_indices_refer": {"a_ang": 4.232, "b_ang": 4.232, "c_ang": 4.232, "alpha": 90.0, "beta": 90.0, "gamma": 90.0}, "bulk_modulus_at_fixed_shape_and_sites_GPa": 296}, "structures_r2SCAN": {"about": "The atoms are those nearest the guest, in Å from it, with z along the fault's normal.", "cell_ang": [[8.978, 0.0, 0.0], [-4.489, 7.775, 0.0], [0.0, 0.0, 34.388]], "at_a_height_of_0.0_ang": ["Si 0.000 0.000 0.000", "N -0.490 1.323 -1.257", "N -0.490 1.323 1.257", "N 0.901 -1.086 -1.257", "N 0.901 -1.086 1.257", "Ti 1.058 2.310 0.000", "Ti 2.530 -0.239 0.000", "N -2.055 -1.186 -1.328", "N -2.055 -1.186 1.328", "Ti 1.005 0.580 -2.593", "Ti 1.005 0.580 2.593", "Ti 1.004 -2.899 0.000", "Ti -2.009 2.319 0.000", "N 2.516 1.452 -1.312", "N 2.516 1.452 1.312", "Ti -0.557 -2.018 -2.489", "Ti -0.557 -2.018 2.489", "Ti -2.026 0.527 -2.489", "Ti -2.026 0.527 2.489", "Ti -2.036 -2.866 0.000", "Ti -3.500 -0.330 0.000", "N -0.519 -0.300 -3.725", "N -0.519 -0.300 3.725"], "at_the_reference": ["Si 0.000 0.000 0.000", "N -1.381 -0.797 -1.118", "N 0.000 1.595 -1.118", "N 1.381 -0.797 -1.118", "N 1.378 0.795 1.130", "N 0.000 -1.591 1.130", "N -1.378 0.796 1.130", "Ti 1.506 0.870 -2.456", "Ti 0.000 -1.739 -2.456", "Ti -1.506 0.870 -2.456", "Ti -1.503 -0.867 2.463", "Ti 0.000 1.735 2.463", "Ti 1.503 -0.867 2.463", "Ti 1.511 2.618 0.015", "Ti -1.511 -2.618 0.015", "Ti 3.023 0.000 0.015", "Ti 1.511 -2.618 0.015", "Ti -3.023 0.000 0.015", "Ti -1.512 2.618 0.015", "N 0.000 0.000 -3.648", "N 2.992 1.727 -1.210", "N 0.000 -3.454 -1.210", "N -2.992 1.727 -1.210", "N 2.991 -1.727 1.229", "N 0.000 3.454 1.229", "N -2.991 -1.727 1.229", "N 0.000 0.000 3.679"]}, "notes_on_the_results": {"doubts": ["The two farthest sites differ by 0.031 eV, or 2% of the largest energy near the fault, so the reference is that uncertain."]}, "run_times": ["r²SCAN relaxation of the perfect crystal, in the DFT code (2 atoms): 21 s on 8 vCPUs (AMD EPYC).", "a search of a boundary's structures on the learned potential PET-MAD (28 atoms): 35 s on 16 vCPUs (Intel Xeon).", "r²SCAN relaxation of a fault, with single points of it and of the perfect crystal, in the DFT code (28 atoms): 541 s on 16 vCPUs (AMD EPYC).", "a search of a guest's sites and forms on the learned potential PET-MAD (252 atoms): 60 s on 16 vCPUs (Intel Xeon).", "r²SCAN runs of the wide cell without a guest, in the DFT code, 2 runs (252 atoms): 254 to 843 s each on 16 vCPUs (AMD EPYC, Intel Xeon).", "r²SCAN relaxation and single point of a guest at one site, in the DFT code, 12 runs (252 atoms): 1,098 to 8,038 s each on 32 vCPUs (AMD EPYC, Intel Xeon).", "PBEsol search for the perfect crystal's volume, in the DFT code (2 atoms): 8 s on 8 vCPUs (AMD EPYC).", "PBEsol single points on r²SCAN's structures, in the DFT code (252 atoms): 54 s on one H100.", "PBEsol single points on r²SCAN's structures, in the DFT code, 2 runs (252 atoms): 1,658 to 2,562 s each on 16 vCPUs (AMD EPYC 9755).", "RPBE search for the perfect crystal's volume, in the DFT code (2 atoms): 6 s on 8 vCPUs (AMD EPYC).", "RPBE single points on r²SCAN's structures, in the DFT code (252 atoms): 59 s on one H100.", "RPBE single points on r²SCAN's structures, in the DFT code, 2 runs (252 atoms): 1,717 to 1,951 s each on 16 vCPUs (AMD EPYC 9755, Intel Xeon 6975P-C)."]}